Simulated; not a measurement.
{"series": "Ions by the loss of F from HfFₙ(OH), in the gas", "what_changes": "the number of F ligands, n", "about": "These values are gathered from the members' own records, and the series may have further members that aren't given here. A pair of members is compared in the methods that have both. The methods disagree on it if two put it in opposite orders, each by more than any stated margin, and it's otherwise too close to tell if one is within that margin. Signs are counted likewise. A percentage is null where the mean size is within the margin. Agreement between methods doesn't show that they're right.", "quantities": [{"quantity": "the threshold at 0 K of dissociative attachment, with the electron on what is lost, in eV", "methods_and_checks": ["A threshold is the least energy that an electron has to bring for the parts at rest, with no barrier or resonance calculated, and a negative one means that the step gives out energy. Single points in PySCF, in a triple-zeta basis with diffuse functions (quadruple zeta for CCSD(T)), on ωB97X-D3(BJ) structures, with a shared spin–orbit shift and, unless the value is vertical, zero-point energy. A member may never have been made. Each ion has the lowest form that any start reached. Other isomers weren't searched for, and may lie lower. Thresholds of attachment aren't checked against measurements."], "members": [{"member": "e⁻ + HfF2(OH) → HfF(OH) + F⁻", "ωB97M-V": 3.21, "PBE0-D3(BJ)": 3.45, "r²SCAN-D4": 3.66, "B2GP-PLYP-D3(BJ)": 3.3, "CCSD(T)": 3.19}, {"member": "e⁻ + HfF3(OH) → HfF2(OH) + F⁻", "ωB97M-V": 3.61, "PBE0-D3(BJ)": 3.55, "r²SCAN-D4": 3.62, "B2GP-PLYP-D3(BJ)": 3.57, "CCSD(T)": 3.61}], "agreement": {"margin": 0.05, "all methods": {"on_each_member's_sign": {"agree": 2, "disagree": 0}, "on_each_pair's_order": {"agree": 0, "disagree": 0, "too_close_to_tell": 1}}, "PBE0-D3(BJ) against ωB97M-V": {"on_each_member's_sign": {"agree": 2, "disagree": 0}, "on_each_pair's_order": {"agree": 1, "disagree": 0}, "mean_difference": 0.09, "mean_absolute_difference_as_percent_of_the_mean_size": 4.4, "mean_absolute_difference_in_changes_between_members_as_percent_of_their_mean_size": 75.0}, "r²SCAN-D4 against ωB97M-V": {"on_each_member's_sign": {"agree": 2, "disagree": 0}, "on_each_pair's_order": {"agree": 0, "disagree": 0, "too_close_to_tell": 1}, "mean_difference": 0.23, "mean_absolute_difference_as_percent_of_the_mean_size": 6.7, "mean_absolute_difference_in_changes_between_members_as_percent_of_their_mean_size": 110.0}, "B2GP-PLYP-D3(BJ) against ωB97M-V": {"on_each_member's_sign": {"agree": 2, "disagree": 0}, "on_each_pair's_order": {"agree": 1, "disagree": 0}, "mean_difference": 0.025, "mean_absolute_difference_as_percent_of_the_mean_size": 1.9, "mean_absolute_difference_in_changes_between_members_as_percent_of_their_mean_size": 32.5}, "CCSD(T) against ωB97M-V": {"on_each_member's_sign": {"agree": 2, "disagree": 0}, "on_each_pair's_order": {"agree": 1, "disagree": 0}, "mean_difference": -0.01, "mean_absolute_difference_as_percent_of_the_mean_size": 0.3, "mean_absolute_difference_in_changes_between_members_as_percent_of_their_mean_size": 5.0}}}]}